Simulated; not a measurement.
{"material": "R-3m CaCN₂(11-20) on F-43m InP(110)", "family": "junctions of semiconductors and insulators", "design": {"substrate": "InP", "film": "CaCN2", "fit": 1}, "method": "One abrupt interface between two stoichiometric slabs in vacuum, at 0 K, with the film strained to the substrate. Indices are on the axes of each space group's standard setting. Each crystal was relaxed beforehand in r²SCAN+rVV10 in VASP. The learned potential PET-MAD ranked its faces and endings, and with D3 chose the arrangement, and but for magnetic metals and some other magnets set the film's thinning and inner displacements and each slab's far face, which DFT holds as they are. r²SCAN+rVV10 in our DFT code (PAW, 480 eV, dipole correction) relaxed up to 6 Å on each side of the interface, and the same atoms of each slab alone, for up to three pairs of endings. The values are those of the pair with the highest work of separation less the cost of its two cuts, which is the potential's less what the bare slabs gain in DFT. Band edges are those of the unstrained bulk crystals in HSE06, plus any spin–orbit shift from r²SCAN in VASP, lined up by the atoms' potentials in each slab's middle, and followed to the interface along any field there.", "check_against_measurements": {"summary": "The valence offsets were compared with published measurements on 103 pairs, whatever face was measured, and the conduction offsets on 40, many of them derived from measured gaps. They were 0.91 and 0.93 eV off (root mean square). Half of the valence offsets were within 0.38 eV, but 19 missed by over 1 eV, and the worst by 3.9 eV. Sorted afterwards, those with a face that is said to be made neutral by a partly filled plane, or with a warning of a field, did no better than predicting no change, and those with a gap of over 6 eV were about 1.2 eV off. The work and the dipole are unchecked. About a fifth of the library was added after this comparison: most of its magnets, ordered alloys and semimetals, every crystal of over 24 atoms, and those with Pr, Nd or a noble gas.", "properties": {"valence offset": {"bar": "missed, with a mean error in a change of 0.92 eV, against a bar of 0.35 and 1.76 for predicting no change", "least_change_taken_as_resolved": "0.95 eV"}, "conduction offset": {"bar": "missed, with a mean error in a change of 0.70 eV, against a bar of 0.35 and 1.42 for predicting no change", "least_change_taken_as_resolved": "0.95 eV"}}}, "known_limit": "Our DFT code often warns that a k-mesh, which is shifted off Γ, lacks the crystal's symmetry. For 107 bulk crystals with that warning, the HSE06 gaps were within 0.1 eV of VASP's. Its effect on the slabs is untested.", "warnings": ["Nothing tests how far the two crystals would react in time, or whether this interface could be grown. Other faces, endings or oxygen contents can give very different values."], "substrate": {"formula": "InP", "space_group": "F-43m", "lattice_lengths_A": [5.886, 5.886, 5.886], "face": "(110)", "cells_in_the_ending": 1, "outer_planes_before_relaxing": "InP, InP at 2.1 Å", "on_the_relaxed_bare_face": "each element's outermost atom lies at a depth of 0.0 Å for P and 0.7 Å for In", "hse06_gap_eV": 1.38, "r2scan_rvv10_gap_without_spin_orbit_coupling_eV": 1.06, "spin_orbit_coupling_included": true, "bare_ionisation_energy_eV": 5.61, "bare_electron_affinity_eV": 4.23}, "film": {"formula": "CaCN2", "space_group": "R-3m", "lattice_lengths_A": [3.667, 3.667, 14.834], "face": "(11-20)", "cells_in_the_ending": 1, "outer_planes_before_relaxing": "CaCN₂, CaCN₂ at 1.8 Å", "on_the_relaxed_bare_face": "each element's outermost atom lies at a depth of 0.0 Å for C, 0.0 Å for N and 0.1 Å for Ca", "note": "The lattice lengths are the unstrained crystal's, and the bare levels the strained film's.", "hse06_gap_eV": 4.85, "r2scan_rvv10_gap_without_spin_orbit_coupling_eV": 3.92, "spin_orbit_coupling_included": false, "bare_ionisation_energy_eV": 5.18, "bare_electron_affinity_eV": 0.33}, "fit": "3 cells of CaCN₂(11-20) on 4 of InP(110), with [1-102] along [1-1-1], in 98.0 Å² and 208 atoms; the film is strained by +4.0% and +0.0% in the plane and −2.1% along its normal", "values": {"valence_offset_eV": -1.15, "conduction_offset_eV": 2.32, "work_of_separation_J_per_m2": 0.82, "shortest_distance_across_A": 2.34, "interface_dipole_eV": -1.58, "alignment": "straddling (type I), with the lower conduction edge in InP and the higher valence edge in InP"}, "standard_errors": {}, "definitions": {"valence_offset_eV": "The film's valence edge less the substrate's.", "conduction_offset_eV": "The film's conduction edge less the substrate's.", "work_of_separation_J_per_m2": "The energy to part the interface into two relaxed slabs, with the film still strained.", "shortest_distance_across_A": "The shortest distance between an atom of the substrate and one of the film.", "interface_dipole_eV": "How far joining raises the film's levels against the substrate's, from where a common vacuum level puts them."}, "search": ["the learned potential PET-MAD, with D3's dispersion, relaxed 32 placings, and has a work of separation of 0.86 J/m² for this one", "InP ends, before relaxing and in one cell of its face, in InP, InP at 2.1 Å", "CaCN₂ ends, before relaxing and in one cell of its face, in CaCN₂, CaCN₂ at 1.8 Å"], "other_endings": [], "bonding": "shortest distance across 2.34 Å (N–In, the film's atom first); contacts within 1.17 times their covalent radii and 0.7 Å of both atoms' shortest: N–In 3.1 per nm² at 2.34–2.35 Å, Ca–P 3.1 per nm² at 2.77–2.88 Å, Ca–In 1.0 per nm² at 3.49 Å", "structure": {"cell_A": [[8.324, 5.886, 0.0], [-8.324, 5.886, 0.0], [0.0, 0.0, 53.76]], "symbols": "In P In P In P In P In P In P In P In P In P In P In P In P In P In P In P In P In P In P In P In P In P In P In P In P In P In P In P In P In P In P In P In P In P In P In P In P In P In P In P In P In P In P In P In P Ca C N N Ca C N N Ca C N N Ca C N N Ca C N N Ca C N N Ca C N N Ca C N N Ca C N N Ca C N N Ca C N N Ca C N N Ca C N N Ca C N N Ca C N N Ca C N N Ca C N N Ca C N N Ca C N N Ca C N N Ca C N N Ca C N N Ca C N N Ca C N N Ca C N N Ca C N N Ca C N N Ca C N N Ca C N N Ca C N N", "substrate_atoms": 88, "positions_from_the_learned_potential_A": [[-4.16, 5.47, 7.78], [-2.08, 10.12, 7.12], [-2.08, 8.82, 9.34], [-4.16, 7.35, 9.44], [-4.16, 5.87, 11.53], [-2.08, 10.27, 11.47], [-2.08, 8.83, 13.58], [-4.16, 7.36, 13.58], [-4.16, 5.89, 15.66], [-2.08, 10.3, 15.66], [-2.08, 8.83, 17.74], [-4.16, 7.36, 17.74], [-4.16, 5.89, 19.82], [-2.08, 10.3, 19.82], [-2.08, 8.83, 21.9], [-4.16, 7.36, 21.9], [-4.17, 5.87, 23.98], [6.25, 4.44, 23.94], [-2.04, 8.81, 25.99], [-4.14, 7.39, 26.01], [-4.02, 5.88, 28.03], [-2.08, 10.17, 28.08], [-0.0, 11.35, 7.78], [2.08, 4.23, 7.12], [2.08, 2.93, 9.34], [0.0, 1.47, 9.44], [0.0, 11.75, 11.53], [2.08, 4.38, 11.47], [2.08, 2.94, 13.58], [0.0, 1.47, 13.58], [0.0, 0.0, 15.66], [2.08, 4.41, 15.66], [2.08, 2.94, 17.74], [0.0, 1.47, 17.74], [0.0, 0.0, 19.82], [2.08, 4.41, 19.82], [2.08, 2.94, 21.9], [0.0, 1.47, 21.9], [0.01, 0.03, 24.01], [2.07, 4.37, 24.01], [2.07, 2.93, 26.15], [-0.03, 1.5, 26.1], [8.24, 5.84, 28.15], [2.09, 4.23, 28.34], [-0.0, 5.47, 7.78], [2.08, 10.12, 7.12], [2.08, 8.82, 9.34], [0.0, 7.35, 9.44], [0.0, 5.87, 11.53], [2.08, 10.27, 11.47], [2.08, 8.83, 13.58], [0.0, 7.36, 13.58], [0.0, 5.89, 15.66], [2.08, 10.3, 15.66], [2.08, 8.83, 17.74], [0.0, 7.36, 17.74], [0.0, 5.89, 19.82], [2.08, 10.3, 19.82], [2.08, 8.83, 21.9], [0.0, 7.36, 21.9], [0.02, 5.88, 24.0], [2.06, 10.3, 23.97], [2.04, 8.93, 26.13], [0.03, 7.34, 26.11], [-0.07, 5.65, 28.01], [-6.22, 4.55, 28.15], [4.16, 5.47, 7.78], [-2.08, 4.23, 7.12], [-2.08, 2.93, 9.34], [4.16, 7.35, 9.44], [4.16, 5.87, 11.53], [-2.08, 4.38, 11.47], [-2.08, 2.94, 13.58], [4.16, 7.36, 13.58], [4.16, 5.89, 15.66], [-2.08, 4.41, 15.66], [-2.08, 2.94, 17.74], [4.16, 7.36, 17.74], [4.16, 5.89, 19.82], [-2.08, 4.41, 19.82], [-2.08, 2.94, 21.9], [4.16, 7.36, 21.9], [4.14, 5.87, 23.96], [-2.08, 4.42, 23.97], [-2.11, 2.95, 26.06], [4.1, 7.4, 26.01], [4.12, 5.55, 27.69], [-2.14, 4.21, 28.2], [3.57, 6.39, 46.51], [-3.37, 3.45, 46.64], [3.91, 8.69, 46.62], [0.46, 9.98, 46.63], [2.18, 9.33, 44.99], [6.34, 6.39, 44.86], [5.21, 5.92, 44.86], [-0.85, 0.98, 44.87], [3.57, 6.39, 43.04], [-3.37, 3.45, 43.1], [3.81, 8.88, 43.09], [0.54, 9.79, 43.1], [2.17, 9.33, 41.28], [6.34, 6.39, 41.28], [5.2, 5.94, 41.28], [-0.85, 0.96, 41.28], [3.56, 6.39, 39.48], [-3.38, 3.45, 39.48], [3.81, 8.88, 39.48], [0.54, 9.79, 39.48], [2.17, 9.33, 37.69], [6.34, 6.39, 37.69], [5.2, 5.94, 37.69], [-0.85, 0.96, 37.69], [3.56, 6.39, 35.89], [-3.38, 3.45, 35.89], [3.81, 8.88, 35.89], [0.54, 9.79, 35.89], [2.19, 9.35, 34.15], [6.34, 6.39, 34.1], [5.22, 5.9, 34.14], [-0.85, 1.0, 34.05], [3.65, 6.42, 32.33], [-3.25, 3.46, 32.28], [3.94, 8.89, 32.4], [0.5, 9.82, 32.29], [-0.45, 3.45, 30.47], [6.54, 6.43, 30.44], [5.46, 5.99, 30.76], [-0.65, 0.97, 30.12], [-1.98, 6.39, 46.51], [-0.59, 9.34, 46.64], [-1.64, 8.69, 46.62], [3.23, 4.1, 46.63], [-3.37, 9.33, 44.99], [0.79, 6.39, 44.86], [-0.34, 5.92, 44.86], [1.92, 6.87, 44.87], [-1.98, 6.39, 43.04], [-0.6, 9.33, 43.1], [-1.74, 8.88, 43.09], [3.32, 3.9, 43.1], [-3.37, 9.33, 41.28], [0.79, 6.39, 41.28], [-0.35, 5.94, 41.28], [1.92, 6.84, 41.28], [-1.99, 6.39, 39.48], [-0.6, 9.33, 39.48], [-1.74, 8.88, 39.48], [3.31, 3.9, 39.48], [-3.37, 9.33, 37.69], [0.79, 6.39, 37.69], [-0.35, 5.94, 37.69], [1.92, 6.84, 37.69], [-1.99, 6.39, 35.89], [-0.6, 9.33, 35.89], [-1.74, 8.88, 35.89], [3.31, 3.9, 35.89], [-3.36, 9.31, 34.09], [0.79, 6.42, 34.03], [-0.36, 5.98, 33.97], [1.93, 6.86, 34.09], [-1.95, 6.4, 32.09], [-0.63, 9.34, 32.23], [-1.76, 8.85, 32.17], [3.34, 3.92, 32.26], [2.3, 9.41, 30.75], [0.9, 6.53, 30.54], [-0.19, 5.98, 30.28], [1.95, 7.07, 30.76], [-7.53, 6.39, 46.51], [2.18, 3.45, 46.64], [1.14, 2.81, 46.62], [-2.32, 4.1, 46.63], [-0.59, 3.45, 44.99], [-4.76, 6.39, 44.86], [-5.89, 5.92, 44.86], [-3.63, 6.87, 44.87], [-7.53, 6.39, 43.04], [2.17, 3.45, 43.1], [1.03, 2.99, 43.09], [-2.23, 3.9, 43.1], [-0.6, 3.45, 41.28], [-4.76, 6.39, 41.28], [-5.9, 5.94, 41.28], [-3.62, 6.84, 41.28], [-7.54, 6.39, 39.48], [2.17, 3.45, 39.48], [1.04, 2.99, 39.48], [-2.24, 3.9, 39.48], [-0.6, 3.45, 37.69], [-4.76, 6.39, 37.69], [-5.9, 5.94, 37.69], [-3.62, 6.84, 37.69], [-7.54, 6.39, 35.89], [2.17, 3.45, 35.89], [1.04, 2.99, 35.89], [-2.24, 3.9, 35.89], [-0.58, 3.48, 34.09], [-4.75, 6.38, 34.05], [-5.89, 5.95, 34.16], [-3.6, 6.81, 33.95], [-7.54, 6.41, 32.31], [2.2, 3.46, 32.27], [1.06, 3.01, 32.26], [-2.12, 3.92, 32.15], [4.92, 3.52, 30.5], [-4.7, 6.46, 30.6], [-5.62, 5.87, 31.1], [-3.74, 7.01, 30.02]], "relaxed_positions_A": [[-4.16, 5.47, 7.78], [-2.08, 10.12, 7.12], [-2.08, 8.82, 9.34], [-4.16, 7.35, 9.44], [-4.16, 5.87, 11.53], [-2.08, 10.27, 11.47], [-2.08, 8.83, 13.58], [-4.16, 7.36, 13.58], [-4.16, 5.89, 15.66], [-2.08, 10.3, 15.66], [-2.08, 8.83, 17.74], [-4.16, 7.36, 17.74], [-4.16, 5.89, 19.82], [-2.08, 10.3, 19.82], [-2.08, 8.83, 21.9], [-4.16, 7.36, 21.9], [-4.17, 5.88, 23.98], [6.26, 4.45, 23.95], [-2.02, 8.82, 25.98], [-4.12, 7.4, 26.02], [-4.0, 5.88, 28.02], [-2.05, 10.13, 28.12], [-0.0, 11.35, 7.78], [2.08, 4.23, 7.12], [2.08, 2.93, 9.34], [0.0, 1.47, 9.44], [0.0, 11.75, 11.53], [2.08, 4.38, 11.47], [2.08, 2.94, 13.58], [0.0, 1.47, 13.58], [0.0, 0.0, 15.66], [2.08, 4.41, 15.66], [2.08, 2.94, 17.74], [0.0, 1.47, 17.74], [0.0, 0.0, 19.82], [2.08, 4.41, 19.82], [2.08, 2.94, 21.9], [0.0, 1.47, 21.9], [0.02, 0.03, 24.01], [2.08, 4.38, 24.02], [2.09, 2.95, 26.17], [-0.01, 1.5, 26.11], [8.25, 5.83, 28.13], [2.11, 4.22, 28.4], [-0.0, 5.47, 7.78], [2.08, 10.12, 7.12], [2.08, 8.82, 9.34], [0.0, 7.35, 9.44], [0.0, 5.87, 11.53], [2.08, 10.27, 11.47], [2.08, 8.83, 13.58], [0.0, 7.36, 13.58], [0.0, 5.89, 15.66], [2.08, 10.3, 15.66], [2.08, 8.83, 17.74], [0.0, 7.36, 17.74], [0.0, 5.89, 19.82], [2.08, 10.3, 19.82], [2.08, 8.83, 21.9], [0.0, 7.36, 21.9], [0.03, 5.89, 24.0], [2.08, 10.29, 23.99], [2.06, 8.93, 26.15], [0.05, 7.34, 26.13], [-0.05, 5.62, 28.0], [-6.2, 4.56, 28.16], [4.16, 5.47, 7.78], [-2.08, 4.23, 7.12], [-2.08, 2.93, 9.34], [4.16, 7.35, 9.44], [4.16, 5.87, 11.53], [-2.08, 4.38, 11.47], [-2.08, 2.94, 13.58], [4.16, 7.36, 13.58], [4.16, 5.89, 15.66], [-2.08, 4.41, 15.66], [-2.08, 2.94, 17.74], [4.16, 7.36, 17.74], [4.16, 5.89, 19.82], [-2.08, 4.41, 19.82], [-2.08, 2.94, 21.9], [4.16, 7.36, 21.9], [4.14, 5.87, 23.97], [-2.08, 4.43, 23.98], [-2.09, 2.95, 26.05], [4.12, 7.39, 26.04], [4.16, 5.56, 27.75], [-2.14, 4.19, 28.22], [3.56, 6.39, 46.45], [-3.38, 3.45, 46.58], [3.9, 8.69, 46.56], [0.44, 9.98, 46.57], [2.17, 9.33, 44.93], [6.33, 6.39, 44.8], [5.19, 5.92, 44.8], [-0.87, 0.98, 44.81], [3.55, 6.39, 42.98], [-3.39, 3.44, 43.04], [3.79, 8.88, 43.03], [0.53, 9.78, 43.04], [2.16, 9.33, 41.22], [6.32, 6.39, 41.22], [5.18, 5.93, 41.21], [-0.87, 0.95, 41.22], [3.55, 6.39, 39.42], [-3.39, 3.44, 39.42], [3.8, 8.87, 39.42], [0.52, 9.78, 39.42], [2.16, 9.33, 37.62], [6.32, 6.39, 37.62], [5.18, 5.93, 37.62], [-0.87, 0.95, 37.63], [3.55, 6.39, 35.83], [-3.39, 3.44, 35.83], [3.8, 8.87, 35.83], [0.52, 9.78, 35.83], [2.17, 9.35, 34.08], [6.33, 6.39, 34.07], [5.21, 5.89, 34.11], [-0.87, 1.0, 34.03], [3.63, 6.41, 32.28], [-3.25, 3.44, 32.26], [3.94, 8.87, 32.39], [0.48, 9.82, 32.28], [-0.44, 3.43, 30.43], [6.51, 6.42, 30.45], [5.42, 5.98, 30.71], [-0.66, 0.96, 30.16], [-1.99, 6.39, 46.45], [-0.61, 9.33, 46.58], [-1.65, 8.69, 46.56], [3.21, 4.09, 46.57], [-3.38, 9.33, 44.93], [0.78, 6.39, 44.8], [-0.36, 5.92, 44.8], [1.91, 6.86, 44.81], [-2.0, 6.39, 42.98], [-0.62, 9.33, 43.04], [-1.76, 8.88, 43.03], [3.3, 3.9, 43.04], [-3.39, 9.33, 41.22], [0.77, 6.39, 41.22], [-0.37, 5.93, 41.21], [1.91, 6.84, 41.22], [-2.0, 6.39, 39.42], [-0.62, 9.33, 39.42], [-1.75, 8.87, 39.42], [3.3, 3.9, 39.42], [-3.39, 9.33, 37.62], [0.77, 6.39, 37.62], [-0.37, 5.93, 37.62], [1.91, 6.84, 37.63], [-2.0, 6.39, 35.83], [-0.62, 9.33, 35.83], [-1.75, 8.87, 35.83], [3.3, 3.9, 35.83], [-3.38, 9.3, 34.04], [0.77, 6.41, 34.01], [-0.38, 5.97, 33.95], [1.92, 6.86, 34.07], [-1.97, 6.38, 32.03], [-0.65, 9.33, 32.22], [-1.78, 8.85, 32.16], [3.33, 3.92, 32.25], [2.28, 9.39, 30.72], [0.87, 6.53, 30.57], [-0.21, 5.97, 30.31], [1.93, 7.07, 30.77], [-7.54, 6.39, 46.45], [2.17, 3.45, 46.58], [1.12, 2.8, 46.56], [-2.34, 4.09, 46.57], [-0.61, 3.45, 44.93], [-4.77, 6.39, 44.8], [-5.9, 5.92, 44.8], [-3.64, 6.86, 44.81], [-7.55, 6.39, 42.98], [2.16, 3.44, 43.04], [1.01, 2.99, 43.03], [-2.25, 3.9, 43.04], [-0.62, 3.44, 41.22], [-4.78, 6.39, 41.22], [-5.92, 5.93, 41.21], [-3.64, 6.84, 41.22], [-7.55, 6.39, 39.42], [2.16, 3.44, 39.42], [1.02, 2.99, 39.42], [-2.25, 3.9, 39.42], [-0.62, 3.44, 37.62], [-4.78, 6.39, 37.62], [-5.92, 5.93, 37.62], [-3.64, 6.84, 37.63], [-7.55, 6.39, 35.83], [2.16, 3.44, 35.83], [1.02, 2.99, 35.83], [-2.25, 3.9, 35.83], [-0.59, 3.48, 34.04], [-4.76, 6.38, 34.04], [-5.91, 5.94, 34.14], [-3.61, 6.81, 33.94], [-7.57, 6.4, 32.26], [2.19, 3.45, 32.26], [1.05, 2.99, 32.26], [-2.12, 3.9, 32.13], [4.89, 3.49, 30.46], [-4.69, 6.43, 30.64], [-5.62, 5.84, 31.14], [-3.72, 6.97, 30.07]], "largest_force_eV_per_A": 0.041}, "run_times": ["structure search with the learned potential PET-MAD and D3 (208 atoms): 571 s on 16 vCPUs (AMD EPYC).", "r²SCAN+rVV10 potentials and edges of a bulk crystal in our DFT code, 2 runs (2 to 4 atoms): 5 to 13 s each on 16 vCPUs (AMD EPYC, Intel Xeon).", "HSE06 band edges of a bulk crystal in our DFT code, 2 runs (2 to 4 atoms): 8 to 19 s each on 16 vCPUs (Intel Xeon).", "r²SCAN+rVV10 relaxation of a slab in our DFT code, 3 runs (88 to 208 atoms): 55 to 632 s each on 16 vCPUs (AMD EPYC, Intel Xeon).", "r²SCAN+rVV10 single point of a slab in our DFT code, 3 runs (88 to 208 atoms): 36 to 169 s each on 16 vCPUs (AMD EPYC, Intel Xeon)."]}